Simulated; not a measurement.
{"formula": "NaLu(CO3)2", "space_group": "C2/c", "property": "Bader charges", "method": {"name": "r²SCAN, with Bader's analysis of the density", "program": "our DFT code", "known_error": "In our tests on over 100 crystals, our DFT code's and VASP's mean charges of an element differed by 0.01 e in the median, and by about 0.3 e at most, in perchlorates, where our DFT code's match a calculation with all the electrons."}, "notes": ["A Bader charge is not an oxidation state: in a salt it's usually smaller, and in an alloy it also counts how the atoms share the space.", "Our own script averages the atoms' charges, and gives any maximum of the density on a bond between two like atoms of a non-metal or metalloid to those atoms.", "The remaining notes are on the crystal's structure and ground state.", "The gap in r²SCAN is typically 20 to 30% too narrow, by our tests."], "caution": "The crystal's structure or ground state is in some doubt; see the notes after the results.", "values": {"mean_charges_e": {"Na": 0.91, "Lu": 2.32, "C": 2.4, "O": -1.34}, "mean_basin_volumes_Å3": {"Na": 8.8, "Lu": 12.1, "C": 3.2, "O": 15.6}}, "structure": {"cell": {"a": 8.147, "b": 9.764, "c": 6.345, "beta": 106.91}, "sites": [["Na", "4e", 0, 0.1244, 0.25], ["Lu", "4e", 0, 0.677, 0.25], ["C", "8f", 0.2305, 0.4035, 0.239], ["O", "8f", 0.1216, 0.3239, 0.1088], ["O", "8f", 0.1287, 0.1464, 0.6366], ["O", "8f", 0.203, 0.4677, 0.7447]], "relaxed_in": "r²SCAN", "starting_structure": "a guess, made by putting other elements into another crystal's structure, and relaxing or resizing it with learned potentials"}, "ground_state": {"method": "r²SCAN", "program": "our DFT code", "energy_above_hull_meV_per_atom": 0, "magnetic_order": "none"}, "notes_on_the_results": {"notes": ["The remaining notes are on the crystal's structure and ground state.", "Learned potentials relaxed some other structures of this formula and put them higher, and DFT didn't calculate them, so one may still be lower."]}, "run_times": {"this_property": ["Our DFT code, r²SCAN single point with Bader charges (20 atoms, 160 k-points): 8 s on 16 vCPUs (AMD EPYC)."]}}